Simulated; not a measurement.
{"property": "segregation of a dopant, solute or vacancy to a planar fault", "host": "InN", "host_structure": "wurtzite", "fault": "I1 stacking fault on (0 0 0 1)", "guest": "C on a site of In, at a charge of +1", "series": ["Guests on sites of In at the I1 stacking fault on (0 0 0 1) in wurtzite InN"], "definition": "A segregation energy is that of the cell with the guest at a site, less that with it at the reference, 12.5 Å from the fault's middle. A negative one means that the fault binds the guest. The cell has a uniform background of opposite charge, and no free carriers. The record is for this charge alone, which needn't be the stable one. The fault is polar: in r²SCAN an electron's potential energy steps by −0.099 eV across it, as the height rises towards the cation face. So a positive guest lies 0.099 eV higher anywhere above the fault, until free carriers screen the step. Its energies are shifted to count from the crystal on the other side, with the repeated cell's own field taken out. Every method takes r²SCAN's step, so they agree more than they otherwise would.", "method": "r²SCAN, with plane waves and PAW, in a fixed periodic cell of 216 sites, in which the faults lie 26 Å apart and the guest 12.3 Å from its images. The learned potential PET-MAD, which knows no charge, relaxed 24 starts, with the guest or its neighbours pushed off each site. r²SCAN relaxed every atom, from each ideal site and from a form off it, and from six pushes of the guest or a neighbour, shaken and without symmetry. The plane waves faded out smoothly about a cutoff of 510 eV, with Gaussian smearing of 0.01 eV, and energies are taken to zero width. The k-mesh was 2×2×1, shifted off Γ. The DFT code's search for lower electronic states ran on each final structure, and included magnetic ones. HSE06 and PBEsol repeated the main sites as single points on r²SCAN's structures, at 480 and 480 eV. The structures were scaled by 0.998 for PBEsol, which brings the pure host to that functional's own volume. There is no spin–orbit coupling, and no vibration or temperature. Neighbours are listed out to 2.64 Å, or to 1.22 times the nearest one's distance if that is more.", "known_errors": "No segregation energy has been checked against a measurement. Wider or longer cells moved ten guests' energies by 0.003 eV (3%) on average, and at most by 0.019. A search with about three times the starts, and harder shakes, changed one of 32 cases drawn at random by over 0.01 eV: an interstitial H, by 0.08. None of those guests had a lone pair.", "segregation_energy_on_the_site_nearest_the_fault's_middle_eV": {"r2SCAN": 0.183, "HSE06": 0.223, "PBEsol": 0.168}, "agreement": "The methods agree on the sign. They span 0.055, or 29% of their mean size.", "lowest_site_near_the_fault": {"height_ang": -3.95, "segregation_energy_eV": {"r2SCAN": -0.003, "HSE06": -0.006, "PBEsol": -0.001}}, "sites": [{"height_ang": -1.09, "segregation_energy_eV": {"r2SCAN": 0.183, "HSE06": 0.223, "PBEsol": 0.168}, "r2SCAN": {"without_the_guest": {"stacking": "cubic", "neighbours_ang": "3 N at 2.163, 1 N at 2.176", "bader_charge_e": 1.55}, "neighbours_ang": "2 N at 1.414, 1 N at 1.429", "move_off_the_site_ang": 0.64, "bader_charge_e": 1.19, "gap_on_a_mesh_that_misses_the_band_edges_eV": 0.73}}, {"height_ang": 1.78, "segregation_energy_eV": {"r2SCAN": 0.106, "HSE06": 0.119, "PBEsol": 0.105}, "r2SCAN": {"without_the_guest": {"stacking": "hexagonal", "neighbours_ang": "3 N at 2.164, 1 N at 2.170", "bader_charge_e": 1.54}, "neighbours_ang": "1 N at 1.405, 2 N at 1.419", "move_off_the_site_ang": 0.7, "bader_charge_e": 1.21, "gap_on_a_mesh_that_misses_the_band_edges_eV": 0.8}}, {"height_ang": -3.95, "segregation_energy_eV": {"r2SCAN": -0.003, "HSE06": -0.006, "PBEsol": -0.001}, "r2SCAN": {"without_the_guest": {"stacking": "hexagonal", "neighbours_ang": "3 N at 2.162, 1 N at 2.169", "bader_charge_e": 1.55}, "neighbours_ang": "1 N at 1.401, 2 N at 1.420", "move_off_the_site_ang": 0.7, "bader_charge_e": 1.21, "gap_on_a_mesh_that_misses_the_band_edges_eV": 0.77}}, {"height_ang": 4.65, "segregation_energy_eV": {"r2SCAN": 0.091}, "r2SCAN": {"without_the_guest": {"stacking": "hexagonal", "neighbours_ang": "3 N at 2.162, 1 N at 2.170", "bader_charge_e": 1.55}, "neighbours_ang": "1 N at 1.401, 2 N at 1.420", "move_off_the_site_ang": 0.7, "bader_charge_e": 1.21, "gap_on_a_mesh_that_misses_the_band_edges_eV": 0.82}}, {"height_ang": 10.37, "segregation_energy_eV": {"r2SCAN": 0.098}, "r2SCAN": {"without_the_guest": {"stacking": "hexagonal", "neighbours_ang": "3 N at 2.162, 1 N at 2.170", "bader_charge_e": 1.55}, "neighbours_ang": "1 N at 1.400, 2 N at 1.420", "move_off_the_site_ang": 0.7, "bader_charge_e": 1.22, "gap_on_a_mesh_that_misses_the_band_edges_eV": 0.82}}, {"height_ang": -12.54, "role": "the reference", "stands_at_eV": 0.0, "r2SCAN": {"without_the_guest": {"stacking": "hexagonal", "neighbours_ang": "3 N at 2.162, 1 N at 2.170", "bader_charge_e": 1.55}, "neighbours_ang": "1 N at 1.400, 2 N at 1.420", "move_off_the_site_ang": 0.7, "bader_charge_e": 1.22, "gap_on_a_mesh_that_misses_the_band_edges_eV": 0.81}}], "clean_fault_r2SCAN": {"energy_mJ_per_m2": 40.8, "expansion_along_the_normal_ang": 0.02, "volume_for_each_site_ang3": 15.6}, "perfect_crystal_r2SCAN": {"space_group": "P6_3mc (186)", "unstrained_cell_to_which_the_indices_refer": {"a_ang": 3.548, "b_ang": 3.548, "c_ang": 5.722, "alpha": 90.0, "beta": 90.0, "gamma": 120.0}, "bulk_modulus_at_fixed_shape_and_sites_GPa": 140, "unstrained_gap_eV": 0.08}, "structures_r2SCAN": {"about": "The atoms are those nearest the guest, in Å from it, with z along the fault's normal.", "cell_ang": [[10.643, -6.145, 0.0], [0.0, 12.289, 0.0], [-1.774, 1.024, 25.769]], "at_a_height_of_-1.09_ang": ["C 0.000 0.000 0.000", "N -0.872 -0.912 -0.637", "N 0.354 1.211 -0.637", "N 0.345 -0.199 1.372", "N 2.426 -1.401 -0.965", "In -1.335 0.771 2.616", "In -3.039 -0.243 -0.181", "In -1.309 2.753 -0.181", "In 0.481 -2.277 2.497", "In 2.212 0.721 2.497", "In -1.129 -1.252 -2.982", "In 0.519 1.603 -2.982", "In 2.264 2.636 -0.194", "In -1.151 -3.280 -0.194", "N -3.052 1.762 -0.903", "N -1.297 2.810 1.966", "N -3.082 -0.282 1.966", "N 0.606 -0.350 -3.796"], "at_the_reference": ["C 0.000 0.000 0.000", "N 0.297 -0.171 1.358", "N -0.848 -0.932 -0.655", "N 0.382 1.201 -0.654", "In -3.001 -0.261 -0.183", "In -1.275 2.730 -0.183", "N 2.489 -1.437 -0.935", "In -1.240 -1.318 2.553", "In 0.522 1.734 2.553", "In 0.571 1.574 -2.977", "In -1.078 -1.282 -2.978", "In 2.325 2.582 -0.182", "In -1.074 -3.304 -0.182", "N -3.011 1.738 -0.910", "N -3.032 -0.299 1.960", "N -1.257 2.775 1.960", "In 2.341 -1.352 2.465", "N 0.661 -0.382 -3.788"]}, "run_times": ["r²SCAN relaxation of the perfect crystal, in the DFT code (4 atoms): 14 s on 8 vCPUs (AMD EPYC).", "r²SCAN relaxation of a fault, with single points of it and of the perfect crystal, in the DFT code, 2 runs (18 to 34 atoms): 140 to 239 s each on 16 vCPUs (AMD EPYC, Intel Xeon).", "a search of a guest's sites and forms on the learned potential PET-MAD (216 atoms): 214 s on 16 vCPUs (AMD EPYC).", "r²SCAN runs of the wide cell without a guest, in the DFT code, 2 runs (216 atoms): 54 to 761 s each on 16 vCPUs (Intel Xeon).", "r²SCAN relaxation and single point of a guest at one site, in the DFT code, 48 runs (216 atoms): 573 to 2,986 s each on 16 vCPUs (AMD EPYC, Intel Xeon).", "HSE06 single points on r²SCAN's structures, in the DFT code (216 atoms): 118 s on one H100.", "PBEsol search for the perfect crystal's volume, in the DFT code (4 atoms): 5 s on 8 vCPUs (AMD EPYC).", "PBEsol single points on r²SCAN's structures, in the DFT code, 4 runs (216 atoms): 318 to 403 s each on 16 vCPUs (AMD EPYC)."]}